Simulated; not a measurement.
{"series": "Adsorption of AsH3 on hydroxylated HfO₂", "what_changes": "its form and face", "about": "These values are gathered from the members' own records, and the series may have further members that aren't given here. A pair of members is compared in the methods that have both. The methods disagree on it if two put it in opposite orders, each by more than any stated margin, and it's otherwise too close to tell if one is within that margin. Signs are counted likewise. A percentage is null where the mean size is within the margin. Agreement between methods doesn't show that they're right.", "quantities": [{"quantity": "adsorption energy, in eV", "methods_and_checks": ["Plane-wave PAW DFT, with one adsorbate in a periodic slab's cell. A learned potential proposed the poses, r²SCAN+rVV10 relaxed the best, and the other functionals took its lowest structure, which they relaxed again on metals and left as it was elsewhere, so another form may be lower in them. Each value is for the lowest structure found in which the adsorbate stays whole, counted from the clean slab and the free adsorbate, and is negative for binding. A member that reacted in every start, or in effect in its lowest structure, is missing. Reactions weren't searched for and no barrier was calculated, so a member with no remark on a lower product may be only metastable too. Members can also differ in their cell, as each one's coverage shows, and unlike surfaces in their slab's thickness and in how fully they're ended."], "members": [{"member": "hydroxylated monoclinic HfO₂(-111), with 2.3 terminal OH and 2.3 bridging OH per nm²", "note": "0.8 per nm²; As bonded to the surface's Hf at 2.99 Å; its class is unchecked against measurements", "r²SCAN+rVV10": -0.68, "rev-vdW-DF2": -0.56, "RPBE-D3": -0.59, "HSE06-D3": -0.81, "ωB97M-V": -0.73}, {"member": "hydroxylated monoclinic HfO₂(001), with 7.6 bridging OH per nm²", "note": "0.9 per nm²; As bonded to the surface's Hf at 3.06 Å; its class is unchecked against measurements", "r²SCAN+rVV10": -0.48, "rev-vdW-DF2": -0.36, "RPBE-D3": -0.35, "HSE06-D3": -0.58, "ωB97M-V": -0.5}, {"member": "amorphous HfO₂ with 6.7 OH per nm²", "note": "0.8 per nm²; As bonded to the surface's Hf at 3.15 Å, reaching below the outermost atoms; its class is unchecked against measurements", "r²SCAN+rVV10": -0.53, "rev-vdW-DF2": -0.43, "RPBE-D3": -0.52, "HSE06-D3": -0.68, "ωB97M-V": -0.59}], "agreement": {"margin": 0.05, "all methods": {"on_each_member's_sign": {"agree": 3, "disagree": 0}, "on_each_pair's_order": {"agree": 2, "disagree": 0, "too_close_to_tell": 1}}, "rev-vdW-DF2 against r²SCAN+rVV10": {"on_each_member's_sign": {"agree": 3, "disagree": 0}, "on_each_pair's_order": {"agree": 2, "disagree": 0, "too_close_to_tell": 1}, "mean_difference": 0.113, "mean_absolute_difference_as_percent_of_the_mean_size": 20.1, "mean_absolute_difference_in_changes_between_members_as_percent_of_their_mean_size": 10.0}, "RPBE-D3 against r²SCAN+rVV10": {"on_each_member's_sign": {"agree": 3, "disagree": 0}, "on_each_pair's_order": {"agree": 2, "disagree": 0, "too_close_to_tell": 1}, "mean_difference": 0.0767, "mean_absolute_difference_as_percent_of_the_mean_size": 13.6, "mean_absolute_difference_in_changes_between_members_as_percent_of_their_mean_size": 60.0}, "HSE06-D3 against r²SCAN+rVV10": {"on_each_member's_sign": {"agree": 3, "disagree": 0}, "on_each_pair's_order": {"agree": 2, "disagree": 0, "too_close_to_tell": 1}, "mean_difference": -0.127, "mean_absolute_difference_as_percent_of_the_mean_size": 22.5, "mean_absolute_difference_in_changes_between_members_as_percent_of_their_mean_size": 25.0}, "ωB97M-V against r²SCAN+rVV10": {"on_each_member's_sign": {"agree": 3, "disagree": 0}, "on_each_pair's_order": {"agree": 2, "disagree": 0, "too_close_to_tell": 1}, "mean_difference": -0.0433, "mean_absolute_difference_as_percent_of_the_mean_size": 7.7, "mean_absolute_difference_in_changes_between_members_as_percent_of_their_mean_size": 20.0}}}]}